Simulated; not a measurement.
{"formula": "FePa2S6", "space_group": "P2_1/c", "property": "effective masses", "method": {"name": "r²SCAN without spin–orbit coupling or phonons, as the bare bands' conductivity masses, averaged over each edge's carriers at 300 K", "program": "The DFT code and BoltzTraP2 26.3.1"}, "notes": ["A carrier's mass is the harmonic mean over directions.", "The distance to the next band is the least at one k-point, among the states within 0.1 eV of the edge.", "The moments are held in their order, which a real crystal may have lost at 300 K. Another order, even of nearly the same energy, can halve or double a heavy mass.", "In reality an actinide's 5f bands are much changed by spin–orbit coupling and by correlation, which are left out, so the figures for any edge that is made of them are only a rough guide.", "Coordinates of k are in the reciprocal axes of the conventional cell.", "The remaining notes are on the crystal's structure and ground state.", "Few compounds of Pa have been made, so a missing competing phase is likelier than usual.", "r²SCAN can choose the wrong magnetic order, or give one to a crystal that really has none."], "caution": "Some of these results are doubtful; see the notes after them.", "structure": {"cell": {"a": 6.149, "b": 6.929, "c": 10.55, "beta": 125.49}, "sites": [["Fe", "2a", 0, 0, 0], ["Pa", "4e", 0.1964, 0.1318, 0.7425], ["S", "4e", 0.0976, 0.1801, 0.4391], ["S", "4e", 0.273, 0.6672, 0.4361], ["S", "4e", 0.4023, 0.0359, 0.2559]], "relaxed_in": "r²SCAN", "starting_structure": "a guess, made by putting other elements into another crystal's structure, and relaxing or resizing it with learned potentials"}, "values": {"electron_mass_mₑ": 6.3, "electron_masses_by_direction_mₑ": {"at 7° from a": 4.4, "along b": 5.1, "at 7° from the normal to the ab plane": 17}, "electron_density_of_states_mass_mₑ": 8.2, "effective_density_of_conduction_states_at_300_K_per_cm3": 5.9e+20, "conduction_bottom_at": "Γ", "distance_to_the_next_conduction_band_of_its_spin_eV": 0.05, "hole_mass_mₑ": 1.4, "hole_masses_by_direction_mₑ": {"at 5° from the normal to the ab plane": 0.71, "at 5° from a": 2.0, "along b": 3.6}, "hole_density_of_states_mass_mₑ": 2.6, "effective_density_of_valence_states_at_300_K_per_cm3": 1.1e+20, "valence_top_at": "near k = (0.13, 0.28, −0.09)", "distance_to_the_next_valence_band_of_its_spin_eV": 0.06}, "ground_state": {"method": "r²SCAN", "program": "dft", "energy_above_hull_meV_per_atom": 0, "magnetic_order": "antiferromagnetic"}, "notes_on_the_results": {"notes": ["The valence band comes within 0.02 eV of its top at a point near k = (0.12, 0.28, −0.08) too.", "HSE06 puts the conduction bottom at zone-boundary point k = (0.5, 0.5, −0.5), so the electrons' masses may differ from these.", "HSE06 puts the valence top at Γ, so the holes' masses may differ from these.", "The gap of these bands, 0.54 eV, is well under HSE06's, 1.27, but HSE06 can overstate the gaps of such compounds, so either may be the nearer.", "The real crystal may be a metal, without these band edges.", "The remaining notes are on the crystal's structure and ground state.", "Without a U, the gap in r²SCAN of a compound with moments on an open d shell can be several times too narrow."], "on_the_method": {"known_error": "We have no test on magnets or on bands as narrow as its electrons', whose masses depend strongly on the functional, and whose real carriers often hop as small polarons."}}, "run_times": {"this_property": ["r²SCAN single point with band energies, 6 runs (18 atoms, 120 k-points, spin-polarised): from 26 s (bands at 76 k-points) to 2.8 min (bands at 320 k-points) on 16 vCPUs, summing to 8.2 min.", "BoltzTraP2, band interpolation and Boltzmann transport (18 atoms, 32 bands, 588 irreducible k-points): 13 s on 4 vCPUs (AMD EPYC).", "Together these used 2.2 vCPU-hours."]}}